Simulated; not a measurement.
{"material": "Fm-3m NaCl(100) on I-42m Cu₂WS₄(001)", "family": "junctions of semiconductors and insulators", "design": {"substrate": "Cu2WS4", "film": "NaCl", "fit": 1}, "method": "One abrupt interface between two stoichiometric slabs in vacuum, at 0 K, with the film strained to the substrate. Indices are on the axes of each space group's standard setting. Each crystal was relaxed beforehand in r²SCAN+rVV10 in VASP. The learned potential PET-MAD ranked its faces and endings, and with D3 chose the arrangement, and but for magnetic metals and some other magnets set the film's thinning and inner displacements and each slab's far face, which DFT holds as they are. r²SCAN+rVV10 in our DFT code (PAW, 480 eV, dipole correction) relaxed up to 6 Å on each side of the interface, and the same atoms of each slab alone, for up to three pairs of endings. The values are those of the pair with the highest work of separation less the cost of its two cuts, which is the potential's less what the bare slabs gain in DFT. Band edges are those of the unstrained bulk crystals in HSE06, plus any spin–orbit shift from r²SCAN in VASP, lined up by the atoms' potentials in each slab's middle, and followed to the interface along any field there.", "check_against_measurements": {"summary": "The valence offsets were compared with published measurements on 103 pairs, whatever face was measured, and the conduction offsets on 40, many of them derived from measured gaps. They were 0.91 and 0.93 eV off (root mean square). Half of the valence offsets were within 0.38 eV, but 19 missed by over 1 eV, and the worst by 3.9 eV. Sorted afterwards, those with a face that is said to be made neutral by a partly filled plane, or with a warning of a field, did no better than predicting no change, and those with a gap of over 6 eV were about 1.2 eV off. The work and the dipole are unchecked. About a fifth of the library was added after this comparison: most of its magnets, ordered alloys and semimetals, every crystal of over 24 atoms, and those with Pr, Nd or a noble gas.", "properties": {"valence offset": {"bar": "missed, with a mean error in a change of 0.92 eV, against a bar of 0.35 and 1.76 for predicting no change", "least_change_taken_as_resolved": "0.95 eV"}, "conduction offset": {"bar": "missed, with a mean error in a change of 0.70 eV, against a bar of 0.35 and 1.42 for predicting no change", "least_change_taken_as_resolved": "0.95 eV"}}}, "known_limit": "Our DFT code often warns that a k-mesh, which is shifted off Γ, lacks the crystal's symmetry. For 107 bulk crystals with that warning, the HSE06 gaps were within 0.1 eV of VASP's. Its effect on the slabs is untested.", "warnings": ["Nothing tests how far the two crystals would react in time, or whether this interface could be grown. Other faces, endings or oxygen contents can give very different values."], "substrate": {"formula": "Cu2WS4", "space_group": "I-42m", "lattice_lengths_A": [5.397, 5.397, 10.104], "face": "(001)", "cells_in_the_ending": 1, "outer_planes_before_relaxing": "S₂, Cu₂W at 1.3 Å, S₂ at 2.6 Å", "on_the_relaxed_bare_face": "each element's outermost atom lies at a depth of 0.0 Å for S, 1.3 Å for W and 1.3 Å for Cu", "hse06_gap_eV": 2.3, "r2scan_rvv10_gap_without_spin_orbit_coupling_eV": 1.61, "spin_orbit_coupling_included": true, "bare_ionisation_energy_eV": 6.32, "bare_electron_affinity_eV": 4.02}, "film": {"formula": "NaCl", "space_group": "Fm-3m", "lattice_lengths_A": [5.551, 5.551, 5.551], "face": "(100)", "cells_in_the_ending": 1, "outer_planes_before_relaxing": "NaCl, NaCl at 2.8 Å", "on_the_relaxed_bare_face": "each element's outermost atom lies at a depth of 0.0 Å for Cl and 0.1 Å for Na", "note": "The lattice lengths are the unstrained crystal's, and the bare levels the strained film's.", "hse06_gap_eV": 6.69, "r2scan_rvv10_gap_without_spin_orbit_coupling_eV": 6.02, "spin_orbit_coupling_included": false, "bare_ionisation_energy_eV": 7.59, "bare_electron_affinity_eV": 0.9}, "fit": "2 cells of NaCl(100) on 1 of Cu₂WS₄(001), with [010] along [100], in 29.1 Å² and 56 atoms; the film is strained by −2.8% and −2.8% in the plane and +1.3% along its normal", "values": {"valence_offset_eV": -1.24, "conduction_offset_eV": 3.14, "work_of_separation_J_per_m2": 0.27, "shortest_distance_across_A": 3.02, "interface_dipole_eV": 0.02, "alignment": "straddling (type I), with the lower conduction edge in Cu₂WS₄ and the higher valence edge in Cu₂WS₄"}, "standard_errors": {}, "definitions": {"valence_offset_eV": "The film's valence edge less the substrate's.", "conduction_offset_eV": "The film's conduction edge less the substrate's.", "work_of_separation_J_per_m2": "The energy to part the interface into two relaxed slabs, with the film still strained.", "shortest_distance_across_A": "The shortest distance between an atom of the substrate and one of the film.", "interface_dipole_eV": "How far joining raises the film's levels against the substrate's, from where a common vacuum level puts them."}, "search": ["the learned potential PET-MAD, with D3's dispersion, relaxed 32 placings, and has a work of separation of 0.31 J/m² for this one", "Cu₂WS₄ ends, before relaxing and in one cell of its face, in S₂, Cu₂W at 1.3 Å, S₂ at 2.6 Å", "NaCl ends, before relaxing and in one cell of its face, in NaCl, NaCl at 2.8 Å"], "other_endings": [], "bonding": "shortest distance across 3.02 Å (Na–S, the film's atom first); contacts within 1.17 times their covalent radii and 0.7 Å of both atoms' shortest: Na–S 6.9 per nm² at 3.02 Å", "structure": {"cell_A": [[5.397, 0.0, 0.0], [0.0, 5.397, 0.0], [0.0, 0.0, 51.2]], "symbols": "S S Cu Cu W S S S S Cu Cu W S S S S Cu Cu W S S S S Cu Cu W S S Na Cl Na Cl Na Cl Na Cl Na Cl Na Cl Na Cl Na Cl Na Cl Na Cl Na Cl Na Cl Na Cl Na Cl", "substrate_atoms": 28, "positions_from_the_learned_potential_A": [[3.99, 3.99, 6.77], [1.41, 1.41, 6.77], [0.0, 2.69, 8.07], [2.7, 0.0, 8.07], [2.7, 2.7, 8.06], [1.41, 3.98, 9.35], [3.98, 1.41, 9.35], [1.29, 1.29, 11.89], [4.11, 4.11, 11.89], [2.7, 0.0, 13.18], [0.0, 2.7, 13.18], [0.0, 0.0, 13.18], [4.11, 1.29, 14.46], [1.29, 4.11, 14.46], [3.99, 3.99, 16.94], [1.41, 1.41, 16.94], [0.0, 2.7, 18.23], [2.7, 0.0, 18.23], [2.7, 2.7, 18.23], [1.41, 3.99, 19.52], [3.99, 1.41, 19.52], [1.3, 1.28, 22.02], [4.12, 4.11, 22.02], [2.71, 5.4, 23.31], [0.01, 2.7, 23.31], [0.01, 5.4, 23.32], [4.1, 1.3, 24.58], [1.32, 4.09, 24.58], [1.4, 4.03, 44.31], [1.4, 1.33, 44.43], [1.41, 1.33, 41.58], [4.1, 1.33, 41.55], [1.4, 4.02, 38.75], [1.4, 1.33, 38.75], [1.4, 1.33, 35.94], [4.1, 1.33, 35.94], [1.4, 4.02, 33.13], [1.4, 1.33, 33.13], [1.4, 1.33, 30.28], [1.39, 4.03, 30.34], [1.39, 4.03, 27.57], [1.4, 1.33, 27.49], [4.1, 1.33, 44.31], [4.1, 4.03, 44.43], [4.11, 4.03, 41.58], [1.4, 4.03, 41.55], [4.1, 1.33, 38.75], [4.1, 4.02, 38.75], [4.1, 4.02, 35.94], [1.4, 4.02, 35.94], [4.1, 1.33, 33.13], [4.1, 4.02, 33.13], [4.09, 4.02, 30.28], [4.1, 1.33, 30.34], [4.09, 1.33, 27.57], [4.08, 4.02, 27.49]], "relaxed_positions_A": [[3.99, 3.99, 6.77], [1.41, 1.41, 6.77], [0.0, 2.69, 8.07], [2.7, 0.0, 8.07], [2.7, 2.7, 8.06], [1.41, 3.98, 9.35], [3.98, 1.41, 9.35], [1.29, 1.29, 11.89], [4.11, 4.11, 11.89], [2.7, 0.0, 13.18], [0.0, 2.7, 13.18], [0.0, 0.0, 13.18], [4.11, 1.29, 14.46], [1.29, 4.11, 14.46], [3.99, 3.99, 16.94], [1.41, 1.41, 16.94], [0.0, 2.7, 18.23], [2.7, 0.0, 18.23], [2.7, 2.7, 18.23], [1.41, 3.99, 19.52], [3.99, 1.41, 19.52], [1.3, 1.28, 22.01], [4.12, 4.11, 22.01], [2.71, 5.4, 23.29], [0.01, 2.7, 23.29], [0.01, 5.4, 23.31], [4.11, 1.3, 24.58], [1.31, 4.1, 24.58], [1.4, 4.03, 44.33], [1.4, 1.33, 44.44], [1.41, 1.33, 41.59], [4.1, 1.33, 41.56], [1.39, 4.03, 38.77], [1.39, 1.33, 38.77], [1.39, 1.33, 35.95], [4.09, 1.33, 35.95], [1.39, 4.03, 33.14], [1.39, 1.33, 33.14], [1.4, 1.33, 30.31], [1.39, 4.03, 30.34], [1.38, 4.04, 27.6], [1.4, 1.34, 27.45], [4.1, 1.33, 44.33], [4.1, 4.03, 44.44], [4.1, 4.03, 41.59], [1.4, 4.03, 41.56], [4.09, 1.33, 38.77], [4.09, 4.03, 38.77], [4.09, 4.03, 35.95], [1.39, 4.03, 35.95], [4.09, 1.33, 33.14], [4.09, 4.03, 33.14], [4.09, 4.02, 30.31], [4.09, 1.33, 30.34], [4.1, 1.32, 27.6], [4.08, 4.02, 27.45]], "largest_force_eV_per_A": 0.032}, "run_times": ["structure search with the learned potential PET-MAD and D3 (56 atoms): 96 s on 16 vCPUs (AMD EPYC).", "r²SCAN+rVV10 potentials and edges of a bulk crystal in our DFT code, 2 runs (2 to 7 atoms): 4 to 9 s each on 16 vCPUs (AMD EPYC).", "HSE06 band edges of a bulk crystal in our DFT code, 2 runs (2 to 7 atoms): 5 to 12 s each on 16 vCPUs (AMD EPYC, Intel Xeon).", "r²SCAN+rVV10 relaxation of a slab in our DFT code, 3 runs (28 to 56 atoms): 35 to 133 s each on 16 vCPUs (Intel Xeon).", "r²SCAN+rVV10 single point of a slab in our DFT code, 3 runs (28 to 56 atoms): 17 to 70 s each on 16 vCPUs (Intel Xeon)."]}